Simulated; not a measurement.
{"property": "local vibrational modes of a defect", "host": "α-Al₂O₃", "formula": "Al2O3", "defect": "C on a site of Al paired with an interstitial H", "symbol": "C_Al–H_i", "charge": "0", "space_group_of_the_host": "R-3c", "series": ["Local modes of an interstitial H paired with another defect, in α-Al₂O₃", "Local modes of C_Al–H_i in α-Al₂O₃, by charge", "Local modes of C_Al–H_i(0) across hosts"], "method": "Every value is calculated by DFT, and not measured, in the plane-wave PAW program VASP 6.6.1, and is in the meta-GGA r²SCAN unless it's under another method's name. The cell has 80 sites, on the lattice of r²SCAN in our DFT code, with one mean-value k-point, a cutoff of 500 eV and the PAW files Al, C_GW_new, H_GW and O_GW_new. Each run began with a rough one in PBEsol. The form and spin that it starts from were the lowest at this charge in HSE06, in a search of many sites, shapes and spins in our DFT code, on an earlier build, in which this charge is stable for some Fermi levels. That leaves out states whose carrier spreads into the host's bands. Such a search misses a lower form in about 4% of cases. r²SCAN relaxed that start, and moved each light atom (H#2 and C#1) by ±0.02 Å along three axes. The other force constants began as the perfect supercell's in r²SCAN, with guessed springs for new bonds. Those that a local mode needs were then calculated, by further moves along it, until at least 95% of it lay along calculated moves. That analysis is by our own code. To compare methods, the screened hybrid HSE06 and the GGAs PBEsol and RPBE were each set to relax the defect in that cell, and to move it there along the highest of those modes, up to three (only the highest of a degenerate set), allowing for a small change in their shape. All keep that one lattice. Each method's own would change its values. A stretch's anharmonic levels solve Schrödinger's equation on r²SCAN's curve along that mode alone. That leaves out its coupling to bends, rotation and the neighbours' own motion, which matters most for H between two atoms or in a strong hydrogen bond. There is no dispersion term, spin–orbit coupling, temperature or zero-point expansion of the lattice.", "lab_check": "For modes of H, r²SCAN passed a check against 43 measured lines, mostly stretches, in Si, Ge, III–V and II–VI compounds and oxides. Taking the anharmonic fundamental where one is given, it was 3.3% off on average and 12% at worst, and its changes between defects in one host were 15% off, with the right sign in all 61 that were over 3%. Ten of those stretches have only a harmonic value, which was 5% too high on average. With the same anharmonic shifts, HSE06 was about 4% off (mostly too high), PBEsol 6% (mostly too low) and RPBE 3%. For modes of heavier atoms, r²SCAN passed a check against 45 measured lines in semiconductors, with none in an oxide. It found no mode for one. Its harmonic values of the rest were 2.0% off on average and 9% at worst, and its changes between defects in one host were 8% off, with the right sign in 269 of the 270 that were over 3%. HSE06 was about 2% off, and PBEsol and RPBE 3 to 4% too low. Over both H and heavier atoms, 45 isotope shifts were 4.6% off. Most of the measured lines were read in abstracts, reviews and tables, and no mode in a gap of the host's bands was among them.", "known_error": "In 95 defects in oxides, nitrides and other crystals with wide gaps, a cell of about twice this size changed local modes by 0.5% on average and 2.6% at most, but for one that relaxed otherwise. A 2×2×2 k-mesh changed those of about 120 defects by 0.2% on average and 3% at most. Harder PAW files at 950 eV changed 115 defects' modes by 0.5% on average and 7% at most. Moving every atom changed three defects' by at most 0.2%. A mode near a band's edge can count as local in one cell and not in another, and one can be missed if it's weakly localised, above all in a gap, or if it lies mostly on a displaced neighbour. Under 1,000 cm⁻¹ HSE06's values, which come from its forces, are now and then rough. ", "definitions": "A local mode here lies outside the perfect crystal's phonon bands (over 1% above their top, or in a gap and 2.5% clear of them), and has at least 30% of its kinetic energy on the light atoms and their neighbours. The defect's other atoms may have modes of their own, which are given apart, and only where they were calculated and lie over 2% above the bands. The point group is that of the atoms within about 3 Å of the defect, to 0.05 Å. Modes that it makes degenerate are given as one, at their mean, since the cell's shape and its k-points can split them, and can lower the point group too. Wavenumbers are harmonic unless they're called anharmonic, and are for each element's commonest isotope. Whether a mode shows in infrared absorption or Raman scattering isn't calculated. A light atom's force constants and own wavenumbers are with every other atom held, along its three principal axes, and aren't lines of a spectrum. Its quartiles are those of the wavenumbers among which its kinetic energy along that axis is shared once all atoms move. Inside the host's bands these are rough, since they rest mostly on the perfect crystal's force constants, and are no sharp lines. A small v is a vacancy.", "structure_in_r²SCAN": {"shape": "One C lies 0.63 Å from a 6-fold site of Al, with 1 H at 1.04 Å and 3 O at 1.44 to 1.45 Å. One H lies between the sites, with 1 C at 1.04 Å, 6 O at 1.90 to 1.97 Å and 1 Al at 2.14 Å. Those two atoms are 1.04 Å apart.", "point_group": "C3", "atoms_Å": {"C#1": "0.000 0.000 0.000", "H#2": "-0.001 0.002 -1.040", "O#3": "0.770 -1.174 0.339", "O#4": "-1.404 -0.080 0.340", "O#5": "0.632 1.258 0.339"}, "largest_force_left_eV/Å": 0.01}, "electrons_in_r²SCAN": {"net_spin_μB": 0, "least_gap_within_one_spin_at_the_k_point_eV": 6.77, "energies_of_other_net_spins_above_it_unrelaxed_eV": {"2 μB": 6.88}}, "top_of_the_host's_phonon_bands_in_r²SCAN": "877 cm⁻¹, from the force constants of a perfect cell of 190 sites. Those lack the long-range field of the longest longitudinal optical waves, which may lie higher, or in a gap. Without that field a gap among the optical bands can also close, and a mode in it then isn't listed.", "local_modes": [{"r²SCAN_wavenumber_cm⁻¹": 3669, "degeneracy": 1, "lies": "318% above the host's phonon bands", "motion": "It mainly stretches C#1–H#2.", "shares_of_its_kinetic_energy": {"H#2": 0.93, "C#1": 0.07}, "moves_for_a_longest_of_1": {"C#1": "0.00 0.00 0.08", "H#2": "0.00 0.00 -1.00"}, "changes_of_bonds_with_those_moves": {"C#1–H#2": 1.08}, "direction_of_H#2's_move": "0° from the c axis", "isotopes_in_r²SCAN": [{"change": "D in place of H at H#2", "wavenumber_cm⁻¹": 2691, "shift_cm⁻¹": -978.4, "ratio_of_H's_to_D's": 1.364}, {"change": "¹³C in place of ¹²C at C#1", "wavenumber_cm⁻¹": 3659, "shift_cm⁻¹": -10.0}], "anharmonic_in_r²SCAN": {"fundamental_cm⁻¹": 3582, "change_from_the_harmonic_%": -2.4, "first_overtone_cm⁻¹": 7078, "fundamental_with_D_cm⁻¹": 2644, "ratio_of_H's_to_D's": 1.355, "change_in_C#1–H#2_in_Å_and_energy_in_eV": ["-0.253 2.452", "-0.127 0.466", "0.000 0.000", "0.127 0.298", "0.253 0.980", "0.380 1.849"]}, "by_method_cm⁻¹": {"r²SCAN": 3669, "HSE06": 3662, "PBEsol": 3505, "RPBE": 3599}, "methods'_range_as_%_of_their_mean": 4.5}, {"r²SCAN_wavenumber_cm⁻¹": 1416, "degeneracy": 2, "split_in_this_cell_into_cm⁻¹": [1417, 1415], "lies": "61% above the host's phonon bands", "motion": "H#2 moves across its bond to C#1: a bend, or wag.", "shares_of_its_kinetic_energy": {"H#2": 0.92, "O#3": 0.02, "O#4": 0.02, "O#5": 0.02}, "isotopes_in_r²SCAN": [{"change": "D in place of H at H#2", "wavenumber_cm⁻¹": 1045, "shift_cm⁻¹": -370.5, "ratio_of_H's_to_D's": 1.354}], "by_method_cm⁻¹": {"r²SCAN": 1417, "HSE06": 1429, "PBEsol": 1343, "RPBE": 1372}, "methods'_range_as_%_of_their_mean": 6.2}, {"r²SCAN_wavenumber_cm⁻¹": 1023, "degeneracy": 1, "lies": "17% above the host's phonon bands", "shares_of_its_kinetic_energy": {"C#1": 0.55, "O#3": 0.13, "O#4": 0.12, "O#5": 0.12, "H#2": 0.04}, "moves_for_a_longest_of_1": {"C#1": "0.00 0.03 -1.00", "H#2": "0.00 0.00 -0.96", "O#3": "0.15 -0.27 0.29", "O#4": "-0.30 -0.01 0.28", "O#5": "0.15 0.25 0.28"}, "changes_of_bonds_with_those_moves": {"C#1–O#3": 0.63, "C#1–O#4": 0.59, "C#1–O#5": 0.55}, "direction_of_C#1's_move": "2° from the c axis", "isotopes_in_r²SCAN": [{"change": "D in place of H at H#2", "wavenumber_cm⁻¹": 1001, "shift_cm⁻¹": -21.8, "ratio_of_H's_to_D's": 1.022}, {"change": "¹³C in place of ¹²C at C#1", "wavenumber_cm⁻¹": 1001, "shift_cm⁻¹": -21.8}], "by_method_cm⁻¹": {"r²SCAN": 1023, "HSE06": 1045, "PBEsol": 997, "RPBE": 998}, "methods'_range_as_%_of_their_mean": 4.7}, {"r²SCAN_wavenumber_cm⁻¹": 956, "degeneracy": 2, "split_in_this_cell_into_cm⁻¹": [958, 954], "lies": "9% above the host's phonon bands", "shares_of_its_kinetic_energy": {"C#1": 0.6, "O#4": 0.06, "O#5": 0.06, "O#3": 0.06}, "isotopes_in_r²SCAN": [{"change": "¹³C in place of ¹²C at C#1", "wavenumber_cm⁻¹": 934, "shift_cm⁻¹": -21.9}]}], "light_atoms_in_r²SCAN": [{"atom": "H#2", "neighbours_Å": {"C#1": 1.04}, "principal_axes": [{"axis": "0.00 0.00 1.00", "force_constant_eV/Å²": 46.6, "own_wavenumber_cm⁻¹": 3544, "quartiles_cm⁻¹": [3670, 3670, 3670]}, {"axis": "-0.04 1.00 0.00", "force_constant_eV/Å²": 6.92, "own_wavenumber_cm⁻¹": 1366, "quartiles_cm⁻¹": [1420, 1420, 1420]}, {"axis": "1.00 0.04 0.00", "force_constant_eV/Å²": 6.9, "own_wavenumber_cm⁻¹": 1365, "quartiles_cm⁻¹": [1420, 1420, 1420]}], "harmonic_zero_point_energy_saved_by_D_meV": 111}, {"atom": "C#1", "neighbours_Å": {"H#2": 1.04, "O#3": 1.444, "O#4": 1.447, "O#5": 1.448}, "principal_axes": [{"axis": "0.00 0.00 1.00", "force_constant_eV/Å²": 73.1, "own_wavenumber_cm⁻¹": 1287, "quartiles_cm⁻¹": [720, 1020, 1020]}, {"axis": "-0.70 0.72 0.00", "force_constant_eV/Å²": 30.8, "own_wavenumber_cm⁻¹": 835, "quartiles_cm⁻¹": [630, 960, 960]}, {"axis": "0.72 0.70 0.00", "force_constant_eV/Å²": 30.5, "own_wavenumber_cm⁻¹": 831, "quartiles_cm⁻¹": [630, 950, 950]}]}], "bonds_by_method_Å": {"C#1–H#2": {"r²SCAN": 1.04, "HSE06": 1.043, "PBEsol": 1.058, "RPBE": 1.046}}, "host_crystal": {"primitive_cell_Å": ["-4.7596 0.0000 0.0000", "2.3798 -4.1219 0.0000", "-2.3798 1.3740 4.3321"], "supercell_matrices": {"80 sites": [[-2, -2, 0], [-2, 0, 0], [0, 0, -2]]}}, "run_times": ["r²SCAN relaxation, force constants and local modes, in VASP, in the small cell (81 atoms): 1,913 s on 16 vCPUs (Intel Xeon).", "HSE06 relaxation and displacements, in VASP, in the small cell (81 atoms): 1,885 s on 16 vCPUs (AMD EPYC).", "PBEsol relaxation and displacements, in VASP, in the small cell (81 atoms): 316 s on 16 vCPUs (AMD EPYC).", "RPBE relaxation and displacements, in VASP, in the small cell (81 atoms): 408 s on 16 vCPUs (AMD EPYC).", "r²SCAN single point at another spin, in VASP, in the small cell (81 atoms): 148 s on 16 vCPUs (AMD EPYC)."]}